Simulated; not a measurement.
{"property": "binding of a point defect to a dislocation", "host": "Al", "host_structure": "fcc", "dislocation": "1/2⟨110⟩ 60° dislocation", "burgers_vector": "1/2⟨110⟩, 2.84 Å long", "line": "⟨110⟩", "glide_plane": "{111}", "defect": "Mo in place of Al", "series": ["Substitutes for Al, and its vacancy, at the 1/2⟨110⟩ 60° dislocation in Al, by defect", "Mo in place of Al at the dislocations of Al, by dislocation", "Substitutional Mo at the 1/2⟨110⟩ 60° dislocation in fcc elements, by host"], "definition": "The defect's energy in the perfect crystal less that at its best place found at the core, each over the same cell without it, so that a positive value means attraction. The defect is defined by the atoms added and removed, and may take any shape.", "cell": "A periodic cell of 630 atoms, 8.5 Å long along the line, has two straight dislocations of opposite sign. Each lies 24 Å from the nearest other, and the cell was strained to cancel its mean normal stresses across the line, which leaves shear stresses of up to 0.4 GPa. Like dislocations repeat every 43 Å on a glide plane, which makes a split or spread core narrower than a lone one. One dislocation takes the defect.", "method": "Plane-wave PAW DFT in our DFT code, at 0 K, with no vibrations or spin–orbit coupling. Every run has a cutoff of 330 eV (the middle of its fade, and below the program's default for many elements) and Gaussian smearing of 0.25 eV. PBEsol relaxed the structures, at its own lattice. The values in r²SCAN and RPBE are single points on those, scaled to each one's own volume. Each supercell's energy follows our DFT code's search for lower electronic states, magnetic ones included. The reference is a perfect supercell of 243 atoms with the same length along the line. Forces are under 0.02 eV/Å, with the atoms over 11 Å across the line from the defect held, on a 1×1×2 k-mesh that is shifted by a quarter step. Half-shifted meshes of 2×2×7 and 3×3×7 in the two cells, run from the same moments with no new search, change PBEsol's binding by +0.09 eV, which is added to each method's value. They also decide between places within 0.08 eV.", "search": "At the core the learned potential PET-MAD made 39 relaxations, from unlike sites and from random leaps. DFT relaxed 6 structures: the lowest of those and some sites picked for their strain or bonding. The perfect crystal was searched likewise, with 1 in DFT.", "known_errors": "This kind of calculation narrowly missed its check against measurements. r²SCAN gave 9 of 13 bindings within a factor of 1.5 (median error 18%), while H in Al, N in Fe, O in Ta and Ag in Al were 36 to 70% too weak. Differences between like cases had 13 of 16 signs right, but a median error of 53%, where 50% was allowed. That covers only the hosts Al, Fe, Ni, Cu, Ag, Ta and W. In a test with embedded-atom potentials, this cell bound a vacancy 15% more strongly in Al and 26% more strongly in Cu than a cell over twice as wide. In 5 DFT repeats, a line at least half as long again changed the binding by 0.015 eV (3%) on average. In 11 random cases, a search twice as wide and from another seed changed none by over 0.03 eV (3%). On nine bindings in Al, Cu, Mo and W, eight of them in smaller cells, r²SCAN in VASP differed by 0.012 eV (2%) on average, and by at most 0.035 eV (9%). On 27 in Al, Nb and Ta it differed by 0.029 eV (4%) on average, and most for Fe, whose moments differed too: by 0.12 eV (14%) in Ta, and by 0.23 eV in Nb, where our DFT code found no binding. In 58 tests of r²SCAN, PBEsol and RPBE on small cells, these settings gave forces within 0.5% of those at 600 eV with the default cores.", "doubts": ["Some of these results are doubtful; see the notes after them."], "binding_energy_eV": {"PBEsol": -0.01, "r²SCAN": -0.01, "RPBE": 0.0}, "agreement": "At least one is within 0.03 eV of zero, so the sign is unsure. They span 0.01 eV, or 150% of their mean size.", "by_place": {"about": "PBEsol's binding at each unlike place that it relaxed, on the relaxations' mesh, plus the finer meshes' change of the best place's binding. So the other rows can be 0.1 eV off.", "columns": ["x from the core's middle (Å)", "y", "the clean site's volume (% over the crystal's)", "nearest atoms", "binding (eV)"], "rows": [[-0.3, -1.0, -1.8, "12 Al at 2.67–3.05 Å", -0.01], [6.2, -12.6, -0.1, "12 Al at 2.75–2.79 Å", 0.04, "between the dislocations"], [-1.8, -3.4, -2.6, "12 Al at 2.70–2.82 Å", 0.0], [-2.6, -1.1, -2.3, "11 Al at 2.66–2.79 Å", -0.02], [2.0, -0.9, -1.1, "12 Al at 2.66–2.87 Å", -0.04], [-2.9, 1.4, 8.2, "12 Al at 2.70–2.95 Å", -0.35]]}, "structures_in_PBEsol": {"about": "Of the main states. Atoms are given in Å from the guest, with z along the line, and at the core y normal to {111}. The crystal's nearest neighbours are 2.84 Å apart. A Löwdin charge depends on its basis, and suits only a comparison of the two places.", "clean_core": {"atoms_unlike_the_crystal's_by_common_neighbour_analysis_in_2.84_ang_of_line": {"hcp": 4, "other": 4}}, "at_the_core": {"ang_from_the_core's_middle": 1.0, "side": "the extra half-plane's (compressed)", "clean_site's_Voronoi_volume_percent_over_the_crystal's": -1.8, "nearest_atoms": "12 Al at 2.67–3.05 Å", "ang_off_its_site": 0.05, "host_atoms_that_moved_over_0.3_bonds": 0, "Lowdin_charge_e": 0.12, "moment_added_to_the_cell_muB": 0.0, "atoms": ["Mo 0.00 0.00 0.00", "Al -2.28 -0.05 -1.39", "Al 2.34 0.00 1.30", "Al 0.54 2.29 -1.31", "Al -2.27 -0.07 1.44", "Al 2.32 0.02 -1.43", "Al 0.02 -0.08 2.77", "Al 0.00 -0.04 -2.78", "Al 0.83 -2.33 1.28", "Al 0.53 2.28 1.51", "Al -1.53 -2.33 -0.05", "Al 0.82 -2.31 -1.48", "Al -2.02 2.28 0.10", "Al -1.56 -2.44 2.80", "Al 3.24 -2.40 -0.19", "Al 3.27 2.38 0.25", "Al -1.55 -2.43 -2.91"]}, "in_the_perfect_crystal": {"nearest_atoms": "12 Al at 2.77–2.78 Å", "ang_off_its_site": 0.0, "host_atoms_that_moved_over_0.3_bonds": 0, "Lowdin_charge_e": 0.12, "moment_added_to_the_cell_muB": 0.0, "atoms": ["Mo 0.00 0.00 0.00", "Al -1.60 -2.26 0.00", "Al 1.60 2.26 0.00", "Al -2.40 -0.01 1.39", "Al 2.40 0.00 -1.39", "Al -0.79 2.26 1.40", "Al 0.80 -2.26 -1.40", "Al -0.80 2.26 -1.40", "Al -2.40 -0.01 -1.39", "Al 0.80 -2.26 1.40", "Al 2.40 0.01 1.39", "Al 0.00 0.00 2.78", "Al 0.00 0.00 -2.78", "Al 1.66 2.35 -2.86", "Al -1.66 -2.35 2.86", "Al -1.66 -2.35 -2.86", "Al 1.66 2.35 2.86", "Al -3.32 2.34 0.00", "Al 3.32 -2.34 0.00"]}}, "notes_on_the_results": {"doubts": ["The defect is hardly bound or is repelled, so the value is only that of the best place tried, 1 Å from the core's middle, and would tend to zero farther out."]}, "run_times": ["PBEsol relaxation of the host alone in the dipole's cell, with a search for lower electronic states, in our DFT code (630 atoms): 513 s on 32 vCPUs (AMD EPYC).", "a search of a defect's sites and shapes, with the learned potential PET-MAD, 2 runs (243 to 630 atoms): 117 to 175 s each on 16 vCPUs (AMD EPYC).", "PBEsol relaxation of the defect in the dipole's cell, with a search for lower electronic states, in our DFT code, 6 runs (630 atoms): 38 to 44 s each on one H100.", "PBEsol single point of the host alone in the dipole's cell, on a finer mesh, in our DFT code (630 atoms): 22 s on one H100.", "PBEsol single point of the defect in the dipole's cell, on a finer mesh, in our DFT code, 3 runs (630 atoms): 26 s each on one H100.", "r²SCAN single point of the defect in the dipole's cell, with a search for lower electronic states, in our DFT code (630 atoms): 46 s on one H100.", "r²SCAN single point of the host alone in the dipole's cell, with a search for lower electronic states, in our DFT code (630 atoms): 591 s on 32 vCPUs (AMD EPYC).", "RPBE single point of the defect in the dipole's cell, with a search for lower electronic states, in our DFT code (630 atoms): 32 s on one H100.", "RPBE single point of the host alone in the dipole's cell, with a search for lower electronic states, in our DFT code (630 atoms): 409 s on 32 vCPUs (AMD EPYC).", "PBEsol relaxation of the host alone in the perfect supercell, with a search for lower electronic states, in our DFT code (243 atoms): 136 s on 8 vCPUs (AMD EPYC).", "PBEsol relaxation of the defect in the perfect supercell, with a search for lower electronic states, in our DFT code (243 atoms): 12 s on one H100.", "PBEsol single point of the host alone in the perfect supercell, on a finer mesh, in our DFT code (243 atoms): 67 s on 32 vCPUs (AMD EPYC).", "PBEsol single point of the defect in the perfect supercell, on a finer mesh, in our DFT code (243 atoms): 12 s on one H100.", "r²SCAN single point of the defect in the perfect supercell, with a search for lower electronic states, in our DFT code (243 atoms): 13 s on one H100.", "r²SCAN single point of the host alone in the perfect supercell, with a search for lower electronic states, in our DFT code (243 atoms): 176 s on 8 vCPUs (AMD EPYC).", "RPBE single point of the defect in the perfect supercell, with a search for lower electronic states, in our DFT code (243 atoms): 10 s on one H100.", "RPBE single point of the host alone in the perfect supercell, with a search for lower electronic states, in our DFT code (243 atoms): 156 s on 8 vCPUs (AMD EPYC)."]}